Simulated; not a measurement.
{"formula": "Ba9In3N2", "space_group": "P-3m1", "property": "magnetic ground state among collinear orders", "method": {"name": "r²SCAN", "program": "dft", "known_error": "On metals with no moment on V to Ni or in an f shell in our tests, it told rightly whether a magnet has a net moment or is an antiferromagnet in 4 of 7, gave moments to 7 of 18 that have no magnetic order, and made weak magnets' moments several times too large. Its competing phases and elements may have used one too. Put on one zero, their energies agreed within 0.13 meV per atom in nine of ten, but about one magnetic run in fifty ended in another state."}, "notes": ["The moments are spins alone, and a site's is that within a sphere whose radius is about 0.4 of its atom's shortest bond.", "A label such as Ba1 counts that element's sites, in the structure's order.", "r²SCAN can give a metal moments that are too large, or that the real one lacks, and can choose the wrong order."], "caution": "Some of these results are doubtful; see the notes after them.", "values": {"magnetic_order": "ferromagnetic", "kind_of_order_is_decided_in_this_method": false, "net_moment_μB_per_formula_unit": 2.58, "magnetisation_T": 0.056, "site_moments_μB": {"Ba1": 0.03, "In1": 0.38, "In2": 0.46}, "spin_polarisation_at_fermi_level_percent": -68, "list_of_orders": [{"order": "parallel spins", "energy_meV_per_magnetic_atom": 0}, {"order": "spins opposed in 2/3 of the In2–In2 pairs at 5.62 Å (0.2 μB on only 2/3 of the In)", "energy_meV_per_magnetic_atom": 10.2}, {"order": "parallel spins with another filling of the orbitals", "energy_meV_per_magnetic_atom": 11.1}, {"order": "spins opposed in 1/6 of the In2–In2 pairs at 5.62 Å (0.3 μB on In)", "energy_meV_per_magnetic_atom": 18.7}, {"order": "spins opposed in all of the In2–In2 pairs at 5.62 Å (0.3 μB on In)", "energy_meV_per_magnetic_atom": 38}]}, "structure": {"cell": {"a": 7.958, "c": 9.832}, "sites": [["Ba", "3e", 0.5, 0, 0], ["Ba", "6i", 0.1751, 0.8249, 0.3193], ["In", "1a", 0, 0, 0], ["In", "2d", "1/3", "2/3", 0.6659], ["N", "2d", "1/3", "2/3", 0.1798]], "relaxed_in": "r²SCAN", "starting_structure": "a guess, made by putting other elements into another crystal's structure, and relaxing or resizing it with learned potentials"}, "ground_state": {"method": "r²SCAN", "program": "dft", "energy_above_hull_meV_per_atom": 0}, "notes_on_the_results": {"notes": ["By their coarse meshes of k-points, the list's energies can be several meV off.", "The polarisation is averaged over about 0.1 eV, and is negative since it favours the minority spin.", "The magnetic order is undecided, since the lowest states are too close to rank with confidence. One of them has opposed spins and no net moment, and the values are for another.", "This is the lowest state found from ten collinear starts. The list's distances and energies, per In, are from rougher runs with fewer k-points, on the structure relaxed from parallel spins. With the two compared states relaxed and with the full k-points, the best other state (spins opposed in 1/6 of the pairs at 5.62 Å) lies 0.2 meV per In higher. The list leaves out further states, from +41 up.", "The best other state, which lay at +18.7 meV per In in the rougher runs, has relaxed into a structure that differs from the ground state's by a strain of up to 3.4% and shifts of up to 0.33 Å. A start with parallel spins that is relaxed from there reaches no clearly lower form."]}}